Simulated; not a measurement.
{"subject": "Diffusion of F as an interstitial along the coincidence interface of tetragonal WSi2(110) with Ti-terminated TiN(111)", "series": ["Interstitials diffusing along the coincidence interface of tetragonal WSi2(110) with Ti-terminated TiN(111), in which the moving element changes", "Diffusion of F as an interstitial along interfaces of WSi2 (C11b), in which the liner or cap changes"], "method": "Plane-wave PAW r²SCAN, at a cutoff of 570 eV, with no spin–orbit coupling, zero-point energy, tunnelling or entropy. The periodic cell has 135 sites and one defect, 9.0 Å from its images. Its size is fixed, as are the atoms at its second interface, 13.6 Å away through the WSi2 and 9.6 Å on the other side. The perfect crystal's cell has 81 sites, and meshes that are about as dense. The perfect crystal's lowest form, and another that our calculation of its segregation found, were also relaxed in r²SCAN in a cell of 432 sites, where that method puts the other one lower. That changes its lowest energy by -0.14 eV in r²SCAN, +0.03 eV in PBEsol and +0.03 eV in RPBE, and the segregation energies count from there. The perfect crystal's barriers are still the smaller cell's. A learned potential proposed the defect's forms and the hops between them, some of several atoms at once, from 4.5 Å into the WSi2, where heights are negative, to 1.0 Å beyond the interface. The guest wasn't tried on the sites of the TiN or inside that, where it may lie lower. An optimiser of ours then relaxed on r²SCAN's forces the forms that might be lowest, and the forms and saddles of the lowest routes, aiming at 0.03 eV/Å, on 6 k-points and with a Gaussian smearing of 0.25 eV. Those runs had no spin. Hops in which atoms pass from site to site in a ring round the cell, or that take an antisite about half its width from the rest of the defect, were left out. Each relaxed hop was traced from end to end, in steps that move no atom by more than about 1 Å, so a short one may have no points but its ends and its top. No frequencies were calculated. Each energy is a single point on 35 k-points, with a search for lower electronic states, extrapolated from a smearing of 0.15 eV. There the program solves a few k-points and interpolates to the rest, and the search's trials take a coarser mesh. The other methods are such single points on r²SCAN's deciding structures, on 35 k-points, scaled to their own volume of WSi2: PBEsol (510 eV, lengths × 0.9988) and RPBE (510 eV, lengths × 1.011). Lengths, charges and moments are r²SCAN's. A route is a chain of hops that carries F on without end, at least partly along the named direction, and its migration barrier is its highest point over that defect's lowest form. Each migration barrier counts from the lowest state in its own cell, so where the interface binds the mover it can have a higher one than the crystal and still carry more.", "known_errors": "In random cases without a gap, a second search, twice as hard and on another potential, changed the easiest direction's value by 0.03 eV on average (2% of the mean value), and by over 0.1 eV in 4 of 32, and the other direction's by 0.02 eV on average (1% of the mean value), and by over 0.1 eV in 3 of 32. In tests, mostly of metals' grain boundaries, a new search in a cell of about twice the area changed the easiest direction's value by 0.15 eV on average (8% of the mean value), and by over 0.1 eV in 7 of 12, and the other direction's by 0.13 eV on average (6% of the mean value), and by over 0.1 eV in 3 of 11. One ordered boundary or interface at 0 K isn't a real one, which is more disordered and has many routes. In MoSi2 and WSi2 a defect's energy can converge slowly with the cell's size. So a weak binding's sign may differ at a lower coverage. ", "lab_check": "This sort missed its lab check, of activation energies along wires' interfaces. Differences between liners or caps were off by 0.39 eV, or 128% of their measured size. Real liners and caps are often amorphous, and ours are crystals.", "clean_interface": {"method": "r²SCAN", "surface_cells_of_wire_and_partner": [4, 9], "angle_between_their_shortest_lattice_vectors_deg": 0.2, "wire_strain_percent": 0, "partner_principal_strains_percent": [1.2, 0.4], "wire_thickness_A": 13.6, "partner_thickness_A": 9.6, "wire_atoms_in_a_full_layer": 12, "wire_atoms_added_at_the_interface": 0, "wires_outer_layers": [{"atoms": 12, "spacing_from_the_partners_first_layer_A": 2.34}], "pairs_across_the_interface": {"Si-N": {"shortest_A": 3.49}, "Si-Ti": {"shortest_A": 2.46, "within_3.25_A": {"pairs_per_nm2": 19.7, "mean_A": 2.66}}, "W-N": {"shortest_A": 3.62}, "W-Ti": {"shortest_A": 2.55, "within_3.86_A": {"pairs_per_nm2": 26.8, "mean_A": 3.32}}}, "work_of_separation_J_m2": 4.49, "work_of_parting_one_layer_within_the_wire_J_m2": 4.3, "found_by": "learned potentials' searches over translations and the number of the wire's formula units, with the lowest forms relaxed in r²SCAN. The orientation and termination were chosen, and the interface was kept sharp."}, "in_the_perfect_crystal": [{"defect": "F as an interstitial", "searched": {"PET-MAD": {"starts": 26, "forms": 3, "paths": 109}, "r²SCAN": {"forms": 3, "paths": 5, "further_tops_looked_at": 3}}, "forms": [{"form": "A", "F": {"neighbours_A": {"Si": [1.67]}, "next_atom_beyond_those_A": 2.14, "Voronoi_volume_A3": 10.2, "Bader_charge_e": -0.98}, "over_the_lowest_form_eV": {"r²SCAN": 0.0}}, {"form": "B", "F": {"neighbours_A": {"Si": [1.58]}, "next_atom_beyond_those_A": 1.99, "Voronoi_volume_A3": 10.5, "Bader_charge_e": -0.99}, "over_the_lowest_form_eV": {"r²SCAN": 0.03}}], "main_hops": [{"hop": 1, "between_forms": ["A", "B"], "atoms_that_move_A": [["F", 2.21]], "F_at_the_top": {"neighbours_A": {"Si": [1.65, 1.92], "W": [2.12]}, "next_atom_beyond_those_A": 2.49, "Voronoi_volume_A3": 10.1, "Bader_charge_e": -1.04}, "top_over_its_two_ends_eV": {"r²SCAN": [0.32, 0.28]}, "top_over_the_lowest_form_eV": {"r²SCAN": 0.32}}], "lowest_route_in_any_direction": {"hops_in_a_repeat": 2, "repeat_A": 3.21, "highest_hop": 1, "migration_barrier_eV": {"r²SCAN": 0.32, "PBEsol": 0.3, "RPBE": 0.27}}}], "at_the_interface": [{"defect": "F as an interstitial", "searched": {"PET-MAD": {"starts": 139, "forms": 44, "paths": 139}, "r²SCAN": {"forms": 7, "paths": 5, "further_tops_looked_at": 8}}, "forms": [{"form": "A", "F": {"height_A": 0.5, "neighbours_A": {"Ti": [2.01, 2.01, 2.04], "W": [2.08]}, "next_atom_beyond_those_A": 2.51, "Voronoi_volume_A3": 10.0, "Bader_charge_e": -0.82}, "over_the_lowest_form_eV": {"r²SCAN": 0.0}}, {"form": "B", "F": {"height_A": 0.49, "neighbours_A": {"Ti": [2.01, 2.02, 2.03], "W": [2.08]}, "next_atom_beyond_those_A": 2.5, "Voronoi_volume_A3": 10.0, "Bader_charge_e": -0.82}, "over_the_lowest_form_eV": {"r²SCAN": 0.06}}, {"form": "C", "F": {"height_A": 0.49, "neighbours_A": {"Si": [1.95], "Ti": [2.0, 2.0, 2.05]}, "next_atom_beyond_those_A": 2.46, "Voronoi_volume_A3": 10.1, "Bader_charge_e": -0.91}, "over_the_lowest_form_eV": {"r²SCAN": 0.1}}, {"form": "D", "F": {"height_A": 0.62, "neighbours_A": {"Ti": [1.95, 1.95, 2.0], "Si": [2.2]}, "next_atom_beyond_those_A": 2.44, "Voronoi_volume_A3": 10.1, "Bader_charge_e": -0.86}, "over_the_lowest_form_eV": {"r²SCAN": 0.38}}, {"form": "E", "F": {"height_A": 0.29, "neighbours_A": {"Si": [1.78], "Ti": [1.99, 2.0, 2.21], "N": [2.24]}, "next_atom_beyond_those_A": 2.78, "Voronoi_volume_A3": 10.3, "Bader_charge_e": -0.94}, "over_the_lowest_form_eV": {"r²SCAN": 0.89}}, {"form": "F", "F": {"height_A": 0.34, "neighbours_A": {"Ti": [2.02, 2.03, 2.03], "W": [2.04], "N": [2.19], "Si": [2.4]}, "next_atom_beyond_those_A": 2.77, "Voronoi_volume_A3": 9.8, "Bader_charge_e": -0.84}, "over_the_lowest_form_eV": {"r²SCAN": 1.07}}], "main_hops": [{"hop": 1, "between_forms": ["E", "D"], "atoms_that_move_A": [["F", 1.38]], "F_at_the_top": {"height_A": 0.28, "neighbours_A": {"Si": [1.75], "Ti": [1.96, 1.97]}, "next_atom_beyond_those_A": 2.28, "Voronoi_volume_A3": 10.7, "Bader_charge_e": -0.94}, "top_over_its_two_ends_eV": {"r²SCAN": [0.06, 0.56]}, "top_over_the_lowest_form_eV": {"r²SCAN": 0.94}}, {"hop": 2, "between_forms": ["E", "C"], "atoms_that_move_A": [["F", 2.02]], "F_at_the_top": {"height_A": 0.14, "neighbours_A": {"Ti": [1.91, 2.09], "W": [2.08], "Si": [2.26, 2.38], "N": [2.41]}, "next_atom_beyond_those_A": 2.77, "Voronoi_volume_A3": 10.5, "Bader_charge_e": -0.87}, "top_over_its_two_ends_eV": {"r²SCAN": [0.68, 1.47]}, "top_over_the_lowest_form_eV": {"r²SCAN": 1.57}}, {"hop": 3, "between_forms": ["D", "F"], "atoms_that_move_A": [["F", 1.76]], "F_at_the_top": {"height_A": 0.28, "neighbours_A": {"Ti": [1.93, 1.98], "W": [2.16], "N": [2.31], "Si": [2.32, 2.45]}, "next_atom_beyond_those_A": 2.79, "Voronoi_volume_A3": 10.5, "Bader_charge_e": -0.85}, "top_over_its_two_ends_eV": {"r²SCAN": [1.27, 0.58]}, "top_over_the_lowest_form_eV": {"r²SCAN": 1.65}}], "lowest_route_along_[-111]": {"hops_in_a_repeat": 6, "repeat_A": {"[-111]": 4.57, "the normal to [-111]": 7.85}, "highest_hop": 3, "migration_barrier_eV": {"r²SCAN": 1.65, "PBEsol": 1.49, "RPBE": 1.39}}, "lowest_route_along_the_normal_to_[-111]": {"hops_in_a_repeat": 6, "repeat_A": {"[-111]": 4.57, "the normal to [-111]": 7.85}, "highest_hop": 3, "migration_barrier_eV": {"r²SCAN": 1.65, "PBEsol": 1.49, "RPBE": 1.39}}}], "result": {"in the perfect crystal": {"migration_barrier_eV": {"r²SCAN": 0.32, "PBEsol": 0.3, "RPBE": 0.27}}, "along [-111]": {"migration_barrier_eV": {"r²SCAN": 1.65, "PBEsol": 1.49, "RPBE": 1.39}}, "along the normal to [-111]": {"migration_barrier_eV": {"r²SCAN": 1.65, "PBEsol": 1.49, "RPBE": 1.39}}, "segregation_energy_eV_negative_if_bound": {"r²SCAN": -4.47, "PBEsol": -4.32, "RPBE": -4.1}, "easiest_top_over_the_lowest_state_in_the_perfect_crystal_eV": {"r²SCAN": -2.82, "PBEsol": -2.83, "RPBE": -2.7}, "easiest_direction_less_the_perfect_crystal_eV": {"r²SCAN": 1.33, "PBEsol": 1.2, "RPBE": 1.12}, "agreement": "The methods agree on the sign. In r²SCAN, PBEsol and RPBE the migration barrier is higher along the interface. They span 0.21 eV, or 16% of the largest.", "with_the_segregation_energy_counted": {"about": "That difference plus the segregation energy is the change in the activation energy of the flux that this defect carries, while it's dilute and in equilibrium with the perfect crystal. A strongly bound one soon fills its sites, and then gains less. Another defect may carry more.", "easiest_direction_less_the_perfect_crystal_eV": {"r²SCAN": -3.13, "PBEsol": -3.13, "RPBE": -2.98}, "agreement": "The methods agree on the sign. In r²SCAN, PBEsol and RPBE that flux has a lower activation energy along the interface. They span 0.15 eV, or 5% of the largest."}, "log10_rates": {"about": "The common logarithm of (kT/h) exp(−E/kT), per second, with that migration barrier as E. The prefactor is assumed, and entropies and correlation are left out, so it may be off by a few powers of ten. It's for a defect that is already there.", "at_100_C": {"easiest direction": {"r²SCAN": -9.4, "PBEsol": -7.2, "RPBE": -5.9, "spread": 3.5}, "perfect crystal": {"r²SCAN": 8.6, "PBEsol": 8.8, "RPBE": 9.2, "spread": 0.6}}, "at_400_C": {"easiest direction": {"r²SCAN": 0.8, "PBEsol": 2.0, "RPBE": 2.7, "spread": 1.9}, "perfect crystal": {"r²SCAN": 10.8, "PBEsol": 10.9, "RPBE": 11.1, "spread": 0.3}}}}, "structures": {"of": "F as an interstitial, at the interface, relaxed in r²SCAN", "cell_A": [[9.0291, 0.0, 0.0], [4.4596, 7.8509, 0.0], [1.1133, 0.648, 23.2139]], "interface_at_z_A": 11.61, "symbols": "W Si Si W Si Si W Si Si W Si Si N N N N N N N N N Ti Ti Ti Ti Ti Ti Ti Ti Ti W Si Si W Si Si W Si Si W Si Si W Si Si W Si Si W Si Si W Si Si W Si Si W Si Si W Si Si W Si Si W Si Si W Si Si W Si Si W Si Si W Si Si W Si Si W Si Si W Si Si Ti Ti Ti Ti Ti Ti Ti Ti Ti N N N N N N N N N Ti Ti Ti Ti Ti Ti Ti Ti Ti N N N N N N N N N Ti Ti Ti Ti Ti Ti Ti Ti Ti F", "lowest_form_A": [[2.15, 1.26, 22.36], [4.37, 2.55, 22.5], [11.16, 3.83, 22.22], [6.65, 1.26, 22.34], [8.94, 2.5, 22.19], [6.61, 3.85, 22.22], [4.37, 5.17, 22.34], [6.58, 6.55, 22.19], [13.4, 7.81, 22.52], [8.89, 5.18, 22.28], [11.2, 6.52, 22.19], [8.84, 7.82, 22.22], [10.4, 6.06, 18.76], [7.42, 0.82, 18.83], [8.9, 3.42, 18.77], [4.37, 6.05, 18.83], [1.39, 0.82, 18.82], [2.88, 3.44, 18.83], [7.36, 6.06, 18.77], [4.41, 0.82, 18.83], [5.9, 3.44, 18.82], [8.89, 5.18, 19.73], [10.36, 7.77, 19.97], [7.42, 2.59, 19.98], [11.87, 5.18, 19.97], [13.38, 7.79, 20.06], [10.4, 2.57, 19.94], [5.91, 5.18, 19.98], [7.37, 7.78, 19.94], [4.42, 2.57, 20.03], [6.64, 6.5, 1.33], [8.89, 7.8, 1.33], [2.15, 1.26, 1.39], [11.14, 6.49, 1.37], [13.42, 7.82, 1.39], [6.68, 1.27, 1.33], [4.43, 2.58, 1.36], [6.67, 3.89, 1.29], [4.4, 5.19, 1.33], [8.93, 2.58, 1.33], [11.17, 3.88, 1.33], [8.9, 5.19, 1.28], [7.79, 4.54, 3.6], [10.04, 5.85, 3.61], [7.77, 7.15, 3.6], [3.28, 4.54, 3.61], [5.54, 5.85, 3.6], [12.28, 7.15, 3.61], [5.57, 0.62, 3.61], [7.82, 1.94, 3.6], [5.54, 3.23, 3.61], [1.06, 0.62, 3.62], [3.32, 1.94, 3.62], [10.05, 3.23, 3.6], [8.95, 2.58, 5.87], [11.21, 3.9, 5.88], [8.91, 5.19, 5.86], [4.43, 2.58, 5.88], [6.68, 3.89, 5.86], [4.41, 5.19, 5.87], [11.18, 6.51, 5.86], [13.44, 7.83, 5.86], [6.69, 1.28, 5.87], [6.66, 6.51, 5.87], [8.92, 7.83, 5.88], [2.19, 1.28, 5.87], [1.09, 0.64, 8.12], [3.33, 1.94, 8.2], [10.08, 3.24, 8.15], [5.59, 0.63, 8.14], [7.83, 1.94, 8.16], [5.56, 3.24, 8.2], [3.3, 4.56, 8.14], [5.55, 5.86, 8.16], [12.32, 7.17, 8.04], [7.79, 4.54, 8.11], [10.08, 5.87, 8.07], [7.79, 7.17, 8.15], [6.68, 6.51, 10.37], [8.92, 7.85, 10.44], [2.13, 1.25, 10.54], [11.19, 6.52, 10.26], [13.42, 7.81, 10.18], [6.76, 1.22, 10.53], [4.46, 2.6, 10.44], [6.73, 3.92, 10.52], [4.4, 5.28, 10.53], [8.95, 2.6, 10.37], [11.23, 3.88, 10.44], [8.92, 5.2, 10.17], [4.37, 2.55, 13.01], [5.85, 5.15, 12.77], [7.39, 7.8, 12.77], [7.36, 2.56, 12.77], [8.68, 5.06, 12.73], [10.34, 7.93, 12.78], [10.43, 2.58, 12.77], [12.0, 5.08, 12.78], [13.39, 7.8, 12.67], [5.9, 1.7, 14.0], [7.33, 4.27, 13.98], [8.85, 6.91, 13.93], [8.9, 1.68, 13.91], [10.38, 4.29, 13.93], [11.88, 6.92, 13.89], [2.86, 1.67, 13.98], [4.39, 4.3, 14.0], [5.85, 6.92, 13.91], [4.38, 0.8, 15.19], [5.9, 3.44, 15.16], [7.35, 6.05, 15.11], [7.4, 0.81, 15.14], [8.88, 3.41, 15.11], [10.37, 6.04, 15.08], [1.38, 0.81, 15.11], [2.85, 3.42, 15.19], [4.36, 6.04, 15.14], [10.39, 7.79, 16.37], [7.4, 2.54, 16.38], [8.88, 5.17, 16.33], [13.38, 7.79, 16.37], [10.4, 2.54, 16.37], [11.9, 5.19, 16.37], [7.34, 7.79, 16.37], [4.38, 2.56, 16.42], [5.86, 5.19, 16.38], [8.88, 6.94, 17.58], [5.9, 1.69, 17.66], [7.37, 4.3, 17.58], [11.88, 6.92, 17.61], [8.92, 1.69, 17.61], [10.42, 4.3, 17.58], [5.87, 6.93, 17.61], [2.9, 1.69, 17.66], [4.38, 4.3, 17.66], [10.36, 6.03, 12.1]], "top_of_the_easiest_route_A": [[2.15, 1.26, 22.36], [4.37, 2.55, 22.5], [11.16, 3.83, 22.22], [6.65, 1.26, 22.34], [8.94, 2.5, 22.19], [6.61, 3.85, 22.22], [4.37, 5.17, 22.34], [6.58, 6.55, 22.19], [13.4, 7.81, 22.52], [8.89, 5.18, 22.28], [11.2, 6.52, 22.19], [8.84, 7.82, 22.22], [10.4, 6.06, 18.76], [7.42, 0.82, 18.83], [8.9, 3.42, 18.77], [4.37, 6.05, 18.83], [1.39, 0.82, 18.82], [2.88, 3.44, 18.83], [7.36, 6.06, 18.77], [4.41, 0.82, 18.83], [5.9, 3.44, 18.82], [8.89, 5.18, 19.73], [10.36, 7.77, 19.97], [7.42, 2.59, 19.98], [11.87, 5.18, 19.97], [13.38, 7.79, 20.06], [10.4, 2.57, 19.94], [5.91, 5.18, 19.98], [7.37, 7.78, 19.94], [4.42, 2.57, 20.03], [6.62, 6.51, 1.33], [8.87, 7.82, 1.32], [2.13, 1.27, 1.38], [11.12, 6.5, 1.36], [13.4, 7.83, 1.39], [6.66, 1.28, 1.32], [4.4, 2.59, 1.36], [6.64, 3.9, 1.28], [4.37, 5.2, 1.32], [8.9, 2.59, 1.33], [11.15, 3.9, 1.32], [8.88, 5.2, 1.28], [7.75, 4.56, 3.59], [9.99, 5.87, 3.6], [7.72, 7.17, 3.59], [3.23, 4.57, 3.6], [5.5, 5.87, 3.6], [12.23, 7.18, 3.6], [5.52, 0.64, 3.6], [7.78, 1.96, 3.59], [5.5, 3.26, 3.61], [1.01, 0.64, 3.61], [3.27, 1.96, 3.61], [10.0, 3.26, 3.59], [8.88, 2.62, 5.85], [11.14, 3.93, 5.87], [8.84, 5.22, 5.85], [4.37, 2.62, 5.87], [6.62, 3.93, 5.85], [4.34, 5.23, 5.88], [11.1, 6.54, 5.85], [13.37, 7.86, 5.85], [6.62, 1.31, 5.86], [6.59, 6.54, 5.86], [8.85, 7.86, 5.85], [2.12, 1.31, 5.85], [1.01, 0.68, 8.08], [3.23, 1.99, 8.18], [10.0, 3.28, 8.15], [5.49, 0.68, 8.1], [7.76, 1.99, 8.09], [5.46, 3.3, 8.17], [3.2, 4.6, 8.14], [5.47, 5.9, 8.15], [12.2, 7.2, 8.07], [7.71, 4.59, 8.11], [9.97, 5.92, 8.07], [7.71, 7.21, 8.14], [6.61, 6.55, 10.36], [8.88, 7.86, 10.54], [2.06, 1.27, 10.54], [11.08, 6.54, 10.3], [13.41, 7.86, 10.12], [6.56, 1.48, 10.22], [4.32, 2.66, 10.41], [6.64, 3.98, 10.53], [4.31, 5.32, 10.54], [8.85, 2.61, 10.34], [11.07, 4.0, 10.51], [8.87, 5.27, 10.2], [4.44, 2.54, 12.98], [5.88, 5.16, 12.76], [7.42, 7.84, 12.78], [7.42, 2.6, 12.78], [8.91, 5.14, 12.69], [10.23, 7.79, 12.86], [10.49, 2.58, 12.76], [11.94, 5.13, 12.82], [13.7, 7.84, 12.71], [5.96, 1.66, 13.95], [7.41, 4.29, 13.91], [8.87, 6.88, 13.96], [8.93, 1.67, 13.9], [10.42, 4.3, 13.94], [11.89, 6.87, 14.02], [2.91, 1.69, 13.99], [4.41, 4.31, 13.98], [5.94, 6.89, 13.95], [4.43, 0.8, 15.19], [5.92, 3.41, 15.16], [7.4, 6.02, 15.09], [7.43, 0.77, 15.13], [8.93, 3.41, 15.09], [10.39, 6.0, 15.15], [1.41, 0.82, 15.14], [2.89, 3.43, 15.16], [4.38, 6.02, 15.17], [10.4, 7.78, 16.38], [7.43, 2.53, 16.37], [8.89, 5.16, 16.35], [13.4, 7.79, 16.38], [10.42, 2.54, 16.38], [11.92, 5.18, 16.39], [7.36, 7.79, 16.38], [4.41, 2.56, 16.41], [5.88, 5.18, 16.38], [8.88, 6.94, 17.58], [5.91, 1.69, 17.66], [7.38, 4.29, 17.57], [11.89, 6.92, 17.62], [8.92, 1.69, 17.61], [10.42, 4.29, 17.58], [5.88, 6.92, 17.62], [2.91, 1.69, 17.65], [4.39, 4.3, 17.66], [7.44, -0.09, 11.89]]}, "run_times": ["search for forms and paths on the learned potential PET-MAD (136 atoms): 1,698 s on 16 vCPUs (AMD EPYC).", "r²SCAN relaxations of forms, paths and saddles in the DFT code, 9 runs (136 atoms): 14 to 74 s each on one H100.", "force constants on the learned potential PET-MAD, from which DFT's optimiser starts, 6 runs (136 atoms): 33 to 99 s each on 8 vCPUs (AMD EPYC, Intel Xeon).", "search for forms and paths on the learned potential PET-MAD, 14 runs (82 to 136 atoms): 2 to 892 s each on 8 vCPUs (AMD EPYC, Intel Xeon).", "r²SCAN single point, with a search for lower electronic states, in the DFT code, 13 runs (135 to 433 atoms): 38 to 119 s each on one H100.", "PBEsol stresses of the perfect crystal, for its lattice, in the DFT code (3 atoms): 22 s on 16 vCPUs (AMD EPYC).", "PBEsol single point, with a search for lower electronic states, in the DFT code, 6 runs (135 to 433 atoms): 22 to 41 s each on one H100.", "RPBE stresses of the perfect crystal, for its lattice, in the DFT code (3 atoms): 25 s on 16 vCPUs (AMD EPYC).", "RPBE single point, with a search for lower electronic states, in the DFT code, 6 runs (135 to 433 atoms): 23 to 44 s each on one H100.", "r²SCAN relaxations of forms, paths and saddles in the DFT code, 9 runs (82 atoms): 153 to 1,946 s each on 8 vCPUs (AMD EPYC, Intel Xeon).", "r²SCAN single point, with a search for lower electronic states, in the DFT code, 5 runs (81 to 82 atoms): 285 to 646 s each on 8 vCPUs (AMD EPYC, AMD EPYC 9755).", "PBEsol single point, with a search for lower electronic states, in the DFT code, 5 runs (81 to 82 atoms): 159 to 242 s each on 8 vCPUs (AMD EPYC, AMD EPYC 9755, Intel Xeon).", "RPBE single point, with a search for lower electronic states, in the DFT code, 5 runs (81 to 82 atoms): 163 to 196 s each on 8 vCPUs (AMD EPYC, AMD EPYC 9755, Intel Xeon).", "r²SCAN relaxation (82 atoms): 92 s on 8 vCPUs (AMD EPYC).", "r²SCAN relaxation, 2 runs (433 atoms): 23 to 29 s each on one H100."]}